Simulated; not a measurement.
{"formula": "LiSr2C3H", "space_group": "P4/mbm", "property": "effective masses", "method": {"name": "r²SCAN without spin–orbit coupling or phonons, as the bare bands' conductivity masses, averaged over each edge's carriers at 300 K", "program": "The DFT code and BoltzTraP2 26.3.1", "known_error": "In our tests against HSE06 with spin–orbit coupling, r²SCAN's mean masses were 8% off for the electrons of 12 semiconductors and 13% off for the holes of nine, which were mostly too light."}, "notes": ["A carrier's mass is the harmonic mean over directions.", "The distance to the next band is the least at one k-point, among the states within 0.1 eV of the edge.", "Coordinates of k are in the reciprocal axes of the conventional cell.", "The remaining notes are on the crystal's structure and ground state.", "The gap in r²SCAN is typically 20 to 30% too narrow, by our tests."], "structure": {"cell": {"a": 7.173, "c": 3.969}, "sites": [["Li", "2a", 0, 0, 0], ["Sr", "4h", 0.1816, 0.6816, 0.5], ["C", "2d", 0, 0.5, 0], ["C", "4g", 0.3693, 0.8693, 0], ["H", "2b", 0, 0, 0.5]], "relaxed_in": "r²SCAN", "starting_structure": "a guess, made by putting other elements into another crystal's structure, and relaxing or resizing it with learned potentials"}, "values": {"electron_mass_mₑ": 0.93, "electron_masses_by_direction_mₑ": {"in the ab plane": 1.1, "along c": 0.67}, "electron_density_of_states_mass_mₑ": 1.8, "effective_density_of_conduction_states_at_300_K_per_cm3": 6.1e+19, "conduction_bottom_at": "near k = (0.09, 0.09, 0)", "distance_to_the_next_conduction_band_eV": 0.0, "hole_mass_mₑ": 0.43, "hole_masses_by_direction_mₑ": {"in the ab plane": 0.31, "along c": 1.9}, "hole_density_of_states_mass_mₑ": 0.53, "effective_density_of_valence_states_at_300_K_per_cm3": 9.8e+18, "valence_top_at": "Z", "distance_to_the_next_valence_band_eV": 1.17}, "ground_state": {"method": "r²SCAN", "program": "dft", "energy_above_hull_meV_per_atom": 0, "magnetic_order": "none"}, "run_times": {"this_property": ["r²SCAN single point with band energies (14 atoms, 48 k-points, bands at 40 k-points): 17 s on 4 vCPUs (Intel Xeon).", "r²SCAN single point with band energies, 5 runs (14 atoms, 48 k-points): from 5 s to 19 s (both of those: bands at 320 k-points) on 16 vCPUs, summing to 51 s.", "BoltzTraP2, band interpolation and Boltzmann transport (14 atoms, 7 bands, 447 irreducible k-points): 13 s on 4 vCPUs (AMD EPYC).", "Together these used 16 vCPU-minutes."]}}